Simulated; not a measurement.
{"material": "P6₃/mmc V₂AlC(0001) on R-3m Bi₂GeTe₄(0001)", "family": "metals on semiconductors and insulators", "design": {"substrate": "Bi2GeTe4", "film": "V2AlC", "fit": 1}, "method": "One abrupt interface between two stoichiometric slabs in vacuum, at 0 K, with the film strained to the substrate. Indices are on the axes of each space group's standard setting. Each crystal was relaxed beforehand in r²SCAN+rVV10 in VASP. The learned potential PET-MAD ranked its faces and endings, and with D3 chose the arrangement, and but for magnetic metals and some other magnets set the film's thinning and inner displacements and each slab's far face, which DFT holds as they are. r²SCAN+rVV10 in our DFT code (PAW, 480 eV, dipole correction) relaxed up to 6 Å on each side of the interface, and the same atoms of each slab alone, for up to three pairs of endings. The values are those of the pair with the highest work of separation less the cost of its two cuts, which is the potential's less what the bare slabs gain in DFT. Band edges are those of the unstrained bulk crystals in HSE06, plus any spin–orbit shift, lined up by the atoms' potentials in each slab's middle, and followed to the interface along any field there. The spin–orbit shifts of Bi₂GeTe₄ are HSE06's own, on that build. They're how far the whole zone's edges move, against the mean potential, when the coupling is turned on.", "check_against_measurements": {"summary": "The barriers were compared with published measurements on 249 pairs, whatever face was measured and with a pair's two barriers related by its measured gap, and were 0.45 eV off for electrons and 0.53 for holes (root mean square), with the largest misses on wide gaps. Their differences between two substrates under one metal beat predicting none, though for electrons only narrowly without the gaps of over 5 eV, but those between two metals on one substrate didn't: they were 0.44 eV off against 0.38, though 70% of those measured at 0.2 eV or more had the right sign. The works were compared with those of 62 pairs, mostly from liquid drops on ceramics or glass and then raised by 28% (the median by which the solid metals' calculated surface energies exceed their liquids' measured surface tensions), and were 0.76 J/m² too high on average, most of all on nitrides, SiC and diamond, and their differences were worse than predicting none (1.04 against 0.54 J/m²). The dipole is unchecked. Where two metals' barriers were calculated to differ by 0.65 eV or more, the measured difference was typically a third of that, so a ranking of metals is the calculation's, and may not hold in real contacts. The 25 electron barriers that were calculated at 0.6 eV or less, with 1.5 eV or more for holes, were 0.5 eV too low on average. About a fifth of the library was added after this comparison: most of its magnets, ordered alloys and semimetals, every crystal of over 24 atoms, and those with Pr, Nd or a noble gas. Eleven electron barriers with those metals, seven of them Cr's, were then 0.77 eV off, or 0.43 without Cr on BN, which was 2.2 eV too low. Three more were stopped unfinished.", "properties": {"electron barrier": {"bar": "missed, with an error in a change of substrate of 0.63 eV, against a bar of 0.40 and 1.31 for predicting no change", "least_change_taken_as_resolved": "0.65 eV"}, "hole barrier": {"bar": "missed, with an error in a change of substrate of 0.80 eV, against a bar of 0.40 and 1.71 for predicting no change", "least_change_taken_as_resolved": "0.8 eV"}}, "failed": {"a barrier's change between two metals on one substrate": "an error of 0.44 eV, against a bar of 0.40 and 0.38 for predicting no change", "work of separation": "an error in a change of 1.04 J/m², against a bar of 0.45 and 0.54 for predicting no change"}}, "known_limit": "Against measurements of liquid metals on crystals with a gap, this method's works of separation did worse than predicting no change. They are those of ideal, clean faces, and can be many times the measured ones, above all on diamond, SiC and nitrides. Our DFT code often warns that a k-mesh, which is shifted off Γ, lacks the crystal's symmetry. For 107 bulk crystals with that warning, the HSE06 gaps were within 0.1 eV of VASP's. Its effect on the slabs is untested.", "warnings": ["Nothing tests how far the two crystals would react in time, or whether this interface could be grown. Other faces, endings or oxygen contents can give very different values."], "caution": "Some of these results are doubtful; see the notes after them.", "substrate": {"formula": "Bi2GeTe4", "space_group": "R-3m", "lattice_lengths_A": [4.333, 4.333, 42.277], "face": "(0001)", "cells_in_the_ending": 1, "outer_planes_before_relaxing": "Te, Bi at 1.7 Å", "on_the_relaxed_bare_face": "each element's outermost atom lies at a depth of 0.0 Å for Te, 1.7 Å for Bi and 5.5 Å for Ge", "hse06_gap_eV": 0.11, "r2scan_rvv10_gap_without_spin_orbit_coupling_eV": 0.88, "spin_orbit_coupling_included": true, "bare_ionisation_energy_eV": 5.15, "bare_electron_affinity_eV": 5.04}, "film": {"formula": "V2AlC", "space_group": "P6_3/mmc", "lattice_lengths_A": [2.88, 2.88, 13.097], "face": "(0001)", "cells_in_the_ending": 1, "outer_planes_before_relaxing": "V, C at 1.1 Å, V at 2.3 Å", "on_the_relaxed_bare_face": "each element's outermost atom lies at a depth of 0.0 Å for V, 1.0 Å for C and 4.4 Å for Al", "note": "The lattice lengths are the unstrained crystal's, and the bare levels the strained film's.", "bare_work_function_eV": 4.9}, "fit": "9 cells of V₂AlC(0001) on 4 of Bi₂GeTe₄(0001), with [1-210] along [1-210], in 65.0 Å² and 128 atoms; the film is strained by +0.3% and +0.3% in the plane and −0.2% along its normal", "values": {"electron_barrier_eV": null, "hole_barrier_eV": null, "work_of_separation_J_per_m2": 2.45, "shortest_distance_across_A": 2.59, "interface_dipole_eV": null}, "standard_errors": {"electron_barrier_eV": null, "hole_barrier_eV": null, "interface_dipole_eV": null}, "definitions": {"electron_barrier_eV": "The substrate's conduction edge less the Fermi level.", "hole_barrier_eV": "The Fermi level less the substrate's valence edge.", "work_of_separation_J_per_m2": "The energy to part the interface into two relaxed slabs, with the film still strained.", "shortest_distance_across_A": "The shortest distance between an atom of the substrate and one of the film.", "interface_dipole_eV": "How far joining raises the film's levels against the substrate's, from where a common vacuum level puts them.", "standard_errors": "Rough allowances for tied endings, a field in a slab, charge in r²SCAN's bands or a semimetal's gap on the k-mesh. They aren't statistical, and leave out the method's own error."}, "search": ["the learned potential PET-MAD, with D3's dispersion, relaxed 32 placings of 2 pairs of endings, and has a work of separation of 2.38 J/m² for this one", "Bi₂GeTe₄ ends, before relaxing and in one cell of its face, in Te, Bi at 1.7 Å", "V₂AlC ends, before relaxing and in one cell of its face, in V, C at 1.1 Å, V at 2.3 Å"], "other_endings": [], "bonding": "shortest distance across 2.59 Å (V–Te, the film's atom first); contacts within 1.17 times their covalent radii and 0.7 Å of both atoms' shortest: V–Te 18.5 per nm² at 2.59–2.79 Å, V–Bi 4.6 per nm² at 2.87–2.89 Å", "structure": {"cell_A": [[8.665, 0.0, 0.0], [-4.333, 7.504, 0.0], [0.0, 0.0, 51.84]], "symbols": "Te Bi Te Ge Te Bi Te Te Bi Te Ge Te Bi Te Te Bi Te Ge Te Bi Te Te Bi Te Ge Te Bi Te Te Bi Te Ge Te Bi Te Te Bi Te Ge Te Bi Te Te Bi Te Ge Te Bi Te Te Bi Te Ge Te Bi Te Al V C V Al V C V Al V C V Al V C V Al V C V Al V C V Al V C V Al V C V Al V C V Al V C V Al V C V Al V C V Al V C V Al V C V Al V C V Al V C V Al V C V Al V C V", "substrate_atoms": 56, "positions_from_the_learned_potential_A": [[2.17, 1.25, 6.69], [-2.16, 3.75, 8.43], [0.0, 2.5, 10.54], [2.17, 1.25, 12.18], [-2.17, 3.75, 13.82], [0.0, 2.5, 15.92], [2.17, 1.25, 17.66], [2.17, 3.75, 20.78], [-0.0, 2.5, 22.53], [2.17, 1.25, 24.62], [0.0, 0.0, 26.27], [-0.01, 2.49, 28.12], [2.23, 1.22, 29.92], [-0.0, 0.28, 31.95], [0.0, 5.0, 6.69], [0.01, 0.0, 8.43], [-2.16, 6.26, 10.54], [-0.0, 5.0, 12.18], [-4.33, 7.5, 13.82], [-2.17, 6.25, 15.92], [0.0, 5.0, 17.66], [-0.0, 7.5, 20.78], [-2.17, 6.25, 22.53], [-0.0, 5.0, 24.62], [-2.17, 3.75, 26.27], [-2.23, 6.21, 28.01], [0.0, 5.06, 29.91], [-1.91, 3.59, 31.95], [6.5, 1.25, 6.69], [2.17, 3.75, 8.43], [4.33, 2.5, 10.54], [6.5, 1.25, 12.18], [2.17, 3.75, 13.82], [4.33, 2.5, 15.92], [6.5, 1.25, 17.66], [6.5, 3.75, 20.78], [4.33, 2.5, 22.53], [6.5, 1.25, 24.62], [4.33, -0.0, 26.27], [4.33, 2.58, 28.0], [6.44, 1.21, 29.9], [-0.0, 7.48, 32.0], [4.34, 5.0, 6.69], [4.34, 0.0, 8.43], [2.17, 6.26, 10.54], [4.33, 5.0, 12.18], [-0.0, 7.5, 13.82], [2.17, 6.25, 15.92], [4.33, 5.0, 17.66], [4.33, 7.5, 20.78], [2.17, 6.25, 22.53], [4.33, 5.0, 24.62], [2.17, 3.75, 26.27], [2.23, 6.21, 28.01], [4.35, 5.0, 30.05], [1.95, 3.62, 31.95], [0.02, 0.85, 45.15], [4.36, 6.68, 42.95], [7.24, 0.01, 41.83], [0.02, 0.85, 40.7], [4.36, 6.68, 38.56], [0.03, 0.88, 36.39], [7.25, 0.02, 35.28], [4.36, 6.64, 34.25], [1.47, 3.35, 45.15], [1.47, 1.68, 42.95], [0.02, 2.51, 41.83], [1.47, 3.35, 40.7], [1.47, 1.68, 38.56], [1.44, 3.33, 36.39], [0.03, 2.51, 35.17], [1.48, 1.67, 34.1], [2.91, 5.85, 45.15], [2.91, 4.18, 42.95], [1.47, 5.01, 41.83], [2.91, 5.85, 40.7], [2.92, 4.18, 38.56], [2.9, 5.86, 36.43], [1.47, 5.01, 35.27], [2.95, 4.2, 34.25], [2.91, 0.85, 45.15], [-1.42, 6.68, 42.95], [1.47, 0.01, 41.83], [2.91, 0.85, 40.7], [-1.42, 6.68, 38.56], [2.9, 0.86, 36.4], [1.47, 0.02, 35.27], [-1.4, 6.69, 34.19], [4.36, 3.35, 45.15], [4.36, 1.68, 42.95], [2.91, 2.51, 41.83], [4.36, 3.35, 40.7], [4.36, 1.68, 38.56], [4.36, 3.32, 36.43], [2.91, 2.51, 35.27], [4.36, 1.66, 34.18], [-2.86, 5.85, 45.15], [5.8, 4.18, 42.95], [4.36, 5.01, 41.83], [-2.86, 5.85, 40.7], [5.8, 4.18, 38.56], [-2.84, 5.86, 36.43], [4.36, 5.01, 35.39], [5.76, 4.2, 34.25], [5.8, 0.85, 45.15], [1.47, 6.68, 42.95], [4.36, 0.01, 41.83], [5.8, 0.85, 40.7], [1.47, 6.68, 38.56], [5.82, 0.86, 36.4], [4.36, 0.01, 35.31], [1.46, 6.69, 34.18], [-1.42, 3.35, 45.15], [7.25, 1.68, 42.95], [5.8, 2.51, 41.83], [-1.42, 3.35, 40.7], [7.25, 1.68, 38.56], [-1.39, 3.33, 36.39], [5.81, 2.51, 35.27], [7.24, 1.67, 34.1], [0.02, 5.85, 45.15], [0.03, 4.18, 42.95], [-1.42, 5.01, 41.83], [0.02, 5.85, 40.7], [0.03, 4.18, 38.56], [0.03, 5.82, 36.4], [-1.41, 5.01, 35.27], [0.03, 4.19, 34.1]], "relaxed_positions_A": [[2.17, 1.25, 6.69], [-2.16, 3.75, 8.43], [0.0, 2.5, 10.54], [2.17, 1.25, 12.18], [-2.17, 3.75, 13.82], [0.0, 2.5, 15.92], [2.17, 1.25, 17.66], [2.17, 3.75, 20.78], [0.0, 2.5, 22.53], [2.17, 1.25, 24.62], [0.0, 0.0, 26.27], [-0.03, 2.41, 27.84], [2.83, 0.12, 30.46], [0.17, 0.69, 32.79], [0.0, 5.0, 6.69], [0.01, 0.0, 8.43], [-2.16, 6.26, 10.54], [0.0, 5.0, 12.18], [-4.33, 7.5, 13.82], [-2.17, 6.25, 15.92], [0.0, 5.0, 17.66], [0.0, 7.5, 20.78], [-2.17, 6.25, 22.53], [0.0, 5.0, 24.62], [-2.17, 3.75, 26.27], [-2.2, 6.2, 27.84], [-0.11, 4.99, 29.66], [-1.45, 3.59, 32.79], [6.5, 1.25, 6.69], [2.17, 3.75, 8.43], [4.33, 2.5, 10.54], [6.5, 1.25, 12.18], [2.17, 3.75, 13.82], [4.33, 2.5, 15.92], [6.5, 1.25, 17.66], [6.5, 3.75, 20.78], [4.33, 2.5, 22.53], [6.5, 1.25, 24.62], [4.33, 0.0, 26.27], [4.36, 2.69, 27.79], [5.66, 1.08, 29.79], [0.36, 7.69, 32.85], [4.34, 5.0, 6.69], [4.34, 0.0, 8.43], [2.17, 6.26, 10.54], [4.33, 5.0, 12.18], [0.0, 7.5, 13.82], [2.17, 6.25, 15.92], [4.33, 5.0, 17.66], [4.33, 7.5, 20.78], [2.17, 6.25, 22.53], [4.33, 5.0, 24.62], [2.17, 3.75, 26.27], [2.18, 6.21, 28.15], [4.51, 5.11, 32.58], [1.87, 3.53, 32.77], [0.2, 0.93, 45.88], [4.53, 6.76, 43.68], [7.42, 0.09, 42.56], [0.2, 0.93, 41.43], [4.54, 6.76, 39.29], [0.21, 0.93, 37.11], [7.42, 0.09, 36.0], [4.54, 6.74, 34.94], [1.64, 3.43, 45.88], [1.65, 1.76, 43.68], [0.2, 2.59, 42.56], [1.64, 3.43, 41.43], [1.65, 1.76, 39.29], [1.64, 3.42, 37.12], [0.2, 2.59, 35.96], [1.64, 1.76, 34.87], [3.09, 5.93, 45.88], [3.09, 4.26, 43.68], [1.64, 5.09, 42.56], [3.09, 5.93, 41.43], [3.09, 4.26, 39.29], [3.09, 5.93, 37.15], [1.65, 5.09, 36.0], [3.11, 4.26, 34.94], [3.09, 0.93, 45.88], [-1.24, 6.76, 43.68], [1.64, 0.09, 42.56], [3.09, 0.93, 41.43], [-1.24, 6.76, 39.29], [3.07, 0.93, 37.13], [1.66, 0.09, 36.0], [-1.2, 6.78, 34.94], [4.53, 3.43, 45.88], [4.53, 1.76, 43.68], [3.09, 2.59, 42.56], [4.53, 3.43, 41.43], [4.54, 1.76, 39.29], [4.54, 3.42, 37.15], [3.09, 2.59, 36.01], [4.53, 1.74, 34.97], [-2.69, 5.93, 45.88], [5.98, 4.26, 43.68], [4.53, 5.09, 42.56], [-2.69, 5.93, 41.43], [5.98, 4.26, 39.29], [-2.68, 5.93, 37.14], [4.53, 5.1, 36.06], [5.95, 4.28, 34.94], [5.98, 0.93, 45.88], [1.65, 6.76, 43.68], [4.53, 0.09, 42.56], [5.98, 0.93, 41.43], [1.65, 6.76, 39.29], [6.0, 0.93, 37.14], [4.54, 0.09, 36.06], [1.63, 6.76, 34.97], [-1.24, 3.43, 45.88], [7.42, 1.76, 43.68], [5.98, 2.59, 42.56], [-1.24, 3.43, 41.43], [7.42, 1.76, 39.29], [-1.23, 3.42, 37.11], [5.98, 2.59, 36.01], [7.42, 1.76, 34.88], [0.2, 5.93, 45.88], [0.2, 4.26, 43.68], [-1.24, 5.09, 42.56], [0.2, 5.93, 41.43], [0.2, 4.26, 39.29], [0.2, 5.91, 37.14], [-1.24, 5.1, 36.0], [0.2, 4.26, 34.88]], "largest_force_eV_per_A": 0.049}, "notes_on_the_results": {"warnings": ["Spin–orbit coupling may close or invert Bi₂GeTe₄'s gap, so its edges may be out by a few tenths of an eV.", "The joined cell has rearranged, moving an atom of Bi in Bi₂GeTe₄ by 2.6 Å, and another search could end elsewhere.", "The crystals have begun to react or mix, and the values include that. These atoms have lost at least half of their shortest bonds to their own crystal, and are bonded to the other: 1 Bi of Bi₂GeTe₄ (from Te to V) and 1 Te of Bi₂GeTe₄ (from Bi to V).", "The comparison with measurements had no search of the whole zone, and took every spin–orbit shift from r²SCAN, so it doesn't test how the edges of Bi₂GeTe₄ are found here."], "why_null": "Values of electron_barrier_eV, hole_barrier_eV and interface_dipole_eV that aren't known to be sound are left out."}, "run_times": ["structure search with the learned potential PET-MAD and D3 (128 atoms): 130 s on 16 vCPUs (AMD EPYC).", "r²SCAN+rVV10 potentials and edges of a bulk crystal in our DFT code (7 atoms): 7 s on 16 vCPUs (AMD EPYC).", "HSE06 band edges of a bulk crystal in our DFT code (7 atoms): 14 s on 16 vCPUs (AMD EPYC).", "r²SCAN+rVV10 relaxation of a slab in our DFT code, 4 runs (56 to 128 atoms): 30 to 1,463 s each on 16 vCPUs (AMD EPYC, Intel Xeon).", "r²SCAN+rVV10 single point of a slab in our DFT code, 3 runs (56 to 128 atoms): 23 to 350 s each on 16 vCPUs (AMD EPYC, Intel Xeon).", "HSE06 band edges of Bi₂GeTe₄, at listed points and over the zone, in our DFT code (7 atoms): 21 s on 16 vCPUs (Intel Xeon).", "HSE06 band edges of Bi₂GeTe₄ over the zone, without and with spin–orbit coupling, each started from r²SCAN, in our DFT code (7 atoms): 93 s on 16 vCPUs (Intel Xeon)."]}